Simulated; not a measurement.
{"formula": "Ir2Ta9S6", "space_group": "P-62m", "property": "orbital make-up of the electronic states", "method": {"name": "r²SCAN, with Löwdin's projections of the states", "program": "our DFT code", "known_error": "In our tests on 61 crystals, our DFT code and VASP agreed within 0.05 eV on a centre and 1 point on a share nine times in ten, but another choice of orbitals often changes a share by 10 to 60% of itself, and typically moves a centre by 0.1 eV, or by 0.3 for an early metal's d and 0.7 for a metal's p."}, "notes": ["Our DFT code projects the states on free atoms' orbitals, made orthogonal by Löwdin's method, and our own script averages over energy, so counts and shares are approximate.", "A shell's centre is the mean energy of the middle 80% of its filled states, over all its element's atoms, and its marks are the means around their 10% and 90% points. Its count includes its share of the bonds, so a formally empty shell has one too.", "Energies are from the Fermi level, and states are counted down to −12 eV, or −17 for Ta 5d and S 3p. A shell may have gaps between its marks, so its centre is a mean and needn't be a level. Weight in a distant band can pull a mark far out, and the centre too.", "Densities of states are of both spins, and are converged to about 5%, except beside narrow peaks and in dips. Those at the Fermi level are averaged over about 0.1 eV, so beside a steep edge they take in its tail.", "The rest of the states lies in shells that aren't named, such as most elements' outer s, or in no orbital, as between the atoms. Most metals' empty p shells aren't projected on, so their neighbours' counts and shares take in part of that weight.", "These states are calculated without spin–orbit coupling, which would split Ir 5d and Ta 5d."], "values": {"filled_shells": {"Ir 5d": {"electrons_per_atom": 7.7, "centre_eV": -4.2, "lower_mark_eV": -5.7, "upper_mark_eV": -1.8}, "Ta 5d": {"electrons_per_atom": 4.0, "centre_eV": -3.28, "lower_mark_eV": -7.5, "upper_mark_eV": -0.6}, "S 3p": {"electrons_per_atom": 4.4, "centre_eV": -5.4, "lower_mark_eV": -7.3, "upper_mark_eV": -2.8}}, "states_at_the_fermi_level_per_eV_per_atom": 0.35, "mean_states_per_eV_per_atom_in_ranges_from_the_fermi_level": {"−1.5 to 0 eV": 0.46, "−0.3 to 0 eV": 0.47, "0 to 0.3 eV": 0.26, "0 to 1.5 eV": 0.51}, "shares_at_the_fermi_level_percent": {"Ta 5d": 70, "Ir 5d": 16, "S 3p": 5, "the rest": 8}, "states_at_the_fermi_level_per_eV_per_atom_of_its_element": {"Ir 5d": 0.48, "Ta 5d": 0.46, "S 3p": 0.054}}, "structure": {"cell": {"a": 10.454, "c": 3.374}, "sites": [["Ir", "2c", "1/3", "2/3", 0], ["Ta", "3f", 0.4607, 0, 0], ["Ta", "6k", 0.1964, 0.7435, 0.5], ["S", "3f", 0.707, 0, 0], ["S", "3g", 0.2814, 0, 0.5]], "relaxed_in": "r²SCAN", "starting_structure": "a guess, made by putting other elements into another crystal's structure, and relaxing or resizing it with learned potentials"}, "ground_state": {"method": "r²SCAN", "program": "our DFT code", "energy_above_hull_meV_per_atom": 77, "magnetic_order": "none"}, "notes_on_the_results": {"notes": ["Within 1.5 eV of the Fermi level the density of states, per eV and atom and averaged over about 0.1 eV, is highest (0.97) at the upper end of that range. Within 1.5 eV of the Fermi level it is lowest (0.25) at +0.15 eV."]}, "run_times": {"this_property": ["Our DFT code, r²SCAN single point with density of states (17 atoms, 176 k-points, 1,216-point k-mesh for the density of states): 1.8 min on 16 vCPUs (Intel Xeon)."]}}